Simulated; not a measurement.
{"material": "P4/nmm LaOF(001) on I-42m Cu₂CdSnTe₄(001)", "family": "junctions of semiconductors and insulators", "design": {"substrate": "Cu2CdSnTe4", "film": "LaOF", "fit": 1}, "method": "One abrupt interface between two stoichiometric slabs in vacuum, at 0 K, with the film strained to the substrate. Indices are on the axes of each space group's standard setting. Each crystal was relaxed beforehand in r²SCAN+rVV10 in VASP. The learned potential PET-MAD ranked its faces and endings, and with D3 chose the arrangement, and but for magnetic metals and some other magnets set the film's thinning and inner displacements and each slab's far face, which DFT holds as they are. r²SCAN+rVV10 in our DFT code (PAW, 480 eV, dipole correction) relaxed up to 6 Å on each side of the interface, and the same atoms of each slab alone, for up to three pairs of endings. The values are those of the pair with the highest work of separation less the cost of its two cuts, which is the potential's less what the bare slabs gain in DFT. Band edges are those of the unstrained bulk crystals in HSE06, plus any spin–orbit shift from r²SCAN in VASP, lined up by the atoms' potentials in each slab's middle, and followed to the interface along any field there.", "check_against_measurements": {"summary": "The valence offsets were compared with published measurements on 103 pairs, whatever face was measured, and the conduction offsets on 40, many of them derived from measured gaps. They were 0.91 and 0.93 eV off (root mean square). Half of the valence offsets were within 0.38 eV, but 19 missed by over 1 eV, and the worst by 3.9 eV. Sorted afterwards, those with a face that is said to be made neutral by a partly filled plane, or with a warning of a field, did no better than predicting no change, and those with a gap of over 6 eV were about 1.2 eV off. The work and the dipole are unchecked. About a fifth of the library was added after this comparison: most of its magnets, ordered alloys and semimetals, every crystal of over 24 atoms, and those with Pr, Nd or a noble gas.", "properties": {"valence offset": {"bar": "missed, with a mean error in a change of 0.92 eV, against a bar of 0.35 and 1.76 for predicting no change", "least_change_taken_as_resolved": "0.95 eV"}, "conduction offset": {"bar": "missed, with a mean error in a change of 0.70 eV, against a bar of 0.35 and 1.42 for predicting no change", "least_change_taken_as_resolved": "0.95 eV"}}}, "warnings": ["Spin–orbit coupling may close or invert Cu₂CdSnTe₄'s gap, which these edges don't allow for, so they may be out by a few tenths of an eV.", "Nothing tests how far the two crystals would react in time, or whether this interface could be grown. Other faces, endings or oxygen contents can give very different values."], "caution": "Some of these results are doubtful; see the notes after them.", "substrate": {"formula": "Cu2CdSnTe4", "space_group": "I-42m", "lattice_lengths_A": [6.214, 6.214, 12.35], "face": "(001)", "cells_in_the_ending": 1, "outer_planes_before_relaxing": "Cu, Te₂ at 1.3 Å (the cut goes through a plane of Cu₂, and leaves it partly filled, with Cu)", "on_the_relaxed_bare_face": "each element's outermost atom lies at a depth of 0.0 Å for Te, 0.0 Å for Cu, 1.7 Å for Cd and 1.8 Å for Sn", "hse06_gap_eV": 0.51, "r2scan_rvv10_gap_without_spin_orbit_coupling_eV": 0.17, "spin_orbit_coupling_included": true, "bare_ionisation_energy_eV": 4.88, "bare_electron_affinity_eV": 4.37}, "film": {"formula": "LaOF", "space_group": "P4/nmm", "lattice_lengths_A": [4.059, 4.059, 5.797], "face": "(001)", "cells_in_the_ending": 1, "outer_planes_before_relaxing": "F, La at 1.6 Å, O₂ at 2.9 Å (the cut goes through a plane of F₂, and leaves it partly filled, with F)", "on_the_relaxed_bare_face": "each element's outermost atom lies at a depth of 0.0 Å for F, 1.2 Å for La and 2.4 Å for O", "note": "The lattice lengths are the unstrained crystal's, and the bare levels the strained film's.", "hse06_gap_eV": 6.39, "r2scan_rvv10_gap_without_spin_orbit_coupling_eV": 5.02, "spin_orbit_coupling_included": true, "bare_ionisation_energy_eV": 6.69, "bare_electron_affinity_eV": 0.3}, "fit": "5 cells of LaOF(001) on 2 of Cu₂CdSnTe₄(001), with [2-10] along [110], in 77.2 Å² and 184 atoms; the film is strained by −3.2% and −3.2% in the plane and +2.7% along its normal", "values": {"valence_offset_eV": -2.18, "conduction_offset_eV": 3.7, "work_of_separation_J_per_m2": 0.43, "shortest_distance_across_A": 2.13, "interface_dipole_eV": -0.37, "alignment": "straddling (type I), with the lower conduction edge in Cu₂CdSnTe₄ and the higher valence edge in Cu₂CdSnTe₄"}, "standard_errors": {}, "definitions": {"valence_offset_eV": "The film's valence edge less the substrate's.", "conduction_offset_eV": "The film's conduction edge less the substrate's.", "work_of_separation_J_per_m2": "The energy to part the interface into two relaxed slabs, with the film still strained.", "shortest_distance_across_A": "The shortest distance between an atom of the substrate and one of the film.", "interface_dipole_eV": "How far joining raises the film's levels against the substrate's, from where a common vacuum level puts them."}, "search": ["the learned potential PET-MAD, with D3's dispersion, relaxed 32 placings, and has a work of separation of 0.46 J/m² for this one", "Cu₂CdSnTe₄ ends, before relaxing and in one cell of its face, in Cu, Te₂ at 1.3 Å (the cut goes through a plane of Cu₂, and leaves it partly filled, with Cu)", "LaOF ends, before relaxing and in one cell of its face, in F, La at 1.6 Å, O₂ at 2.9 Å (the cut goes through a plane of F₂, and leaves it partly filled, with F)"], "other_endings": [], "bonding": "shortest distance across 2.13 Å (F–Cu, the film's atom first); contacts within 1.17 times their covalent radii and 0.7 Å of both atoms' shortest: F–Cu 2.6 per nm² at 2.13 Å, La–Te 2.6 per nm² at 3.57–3.59 Å", "structure": {"cell_A": [[6.214, 6.214, 0.0], [-6.214, 6.214, 0.0], [0.0, 0.0, 60.48]], "symbols": "Cu Te Te Cd Sn Te Te Cu Cu Te Te Cd Sn Te Te Cu Cu Te Te Cd Sn Te Te Cu Cu Te Te Cd Sn Te Te Cu Cu Te Te Cd Sn Te Te Cu Cu Te Te Cd Sn Te Te Cu Cu Te Te Cd Sn Te Te Cu Cu Te Te Cd Sn Te Te Cu F La O O La F F La O O La F F La O O La F F La O O La F F La O O La F F La O O La F F La O O La F F La O O La F F La O O La F F La O O La F F La O O La F F La O O La F F La O O La F F La O O La F F La O O La F F La O O La F F La O O La F F La O O La F F La O O La F F La O O La F", "substrate_atoms": 64, "positions_from_the_learned_potential_A": [[-3.1, 6.24, 6.65], [-1.33, 7.89, 6.65], [1.37, 4.56, 6.65], [-3.11, 9.31, 8.35], [-0.0, 12.42, 8.43], [-4.66, 7.75, 10.16], [4.66, 4.67, 10.16], [0.0, 3.11, 11.49], [-3.11, 6.21, 11.49], [1.57, 4.65, 12.82], [-1.57, 7.78, 12.82], [0.0, 0.0, 14.58], [3.11, 3.11, 14.58], [4.65, 4.65, 16.33], [1.57, 1.57, 16.33], [-3.11, 6.21, 17.66], [0.0, 3.11, 17.66], [-1.54, 7.75, 19.0], [1.54, 4.67, 19.0], [3.11, 3.11, 20.75], [0.0, 0.0, 20.75], [1.54, 1.54, 22.51], [4.67, 4.67, 22.51], [0.0, 3.11, 23.84], [-3.11, 6.21, 23.84], [1.58, 4.62, 25.19], [-1.5, 7.73, 25.17], [6.09, 6.28, 27.0], [-3.05, 9.27, 26.88], [4.35, 4.77, 28.7], [-4.31, 7.45, 28.56], [0.11, 2.84, 29.04], [3.11, 6.24, 6.65], [-1.33, 1.68, 6.65], [1.37, 10.78, 6.65], [3.1, 9.31, 8.35], [-0.0, 6.21, 8.43], [1.55, 7.75, 10.16], [-1.56, 4.67, 10.16], [0.0, 9.32, 11.49], [3.11, 6.21, 11.49], [-4.65, 4.65, 12.82], [-1.57, 1.57, 12.82], [0.0, 6.21, 14.58], [-3.11, 3.11, 14.58], [-1.57, 4.65, 16.33], [1.57, 7.78, 16.33], [3.11, 6.21, 17.66], [-0.0, 9.32, 17.66], [4.67, 7.75, 19.0], [1.54, 10.89, 19.0], [-3.11, 3.11, 20.75], [0.0, 6.21, 20.75], [1.54, 7.75, 22.51], [-1.54, 4.67, 22.51], [0.0, 9.32, 23.84], [3.11, 6.21, 23.84], [1.48, 10.93, 25.17], [-1.59, 1.59, 25.16], [0.1, 6.24, 26.98], [-3.15, 3.17, 26.85], [-1.55, 4.62, 28.59], [1.72, 7.84, 28.7], [0.36, 9.91, 28.85], [-0.78, 7.5, 53.83], [1.08, 6.89, 52.44], [-0.78, 7.52, 51.02], [0.47, 5.03, 51.22], [-1.4, 5.65, 49.82], [-0.78, 7.52, 48.13], [0.46, 5.03, 48.13], [1.08, 6.89, 46.45], [-0.78, 7.52, 45.15], [0.46, 5.03, 45.15], [-1.4, 5.65, 43.85], [-0.78, 7.52, 42.18], [0.46, 5.03, 42.18], [1.08, 6.89, 40.5], [-0.78, 7.52, 39.2], [0.46, 5.03, 39.2], [-1.4, 5.65, 37.9], [-0.78, 7.52, 36.22], [0.46, 5.03, 36.22], [1.13, 6.92, 34.53], [-0.74, 7.52, 33.34], [0.48, 5.04, 33.35], [-1.32, 5.73, 31.95], [0.84, 6.11, 30.83], [2.95, 6.26, 53.83], [4.81, 5.65, 52.44], [2.95, 6.27, 51.02], [-2.02, 10.0, 51.22], [2.33, 4.41, 49.82], [2.95, 6.27, 48.13], [-2.02, 10.0, 48.13], [4.81, 5.65, 46.45], [2.95, 6.27, 45.15], [-2.02, 10.0, 45.15], [2.33, 4.41, 43.85], [2.95, 6.27, 42.18], [-2.02, 10.0, 42.18], [4.81, 5.65, 40.5], [2.95, 6.27, 39.2], [-2.02, 10.0, 39.2], [2.33, 4.41, 37.9], [2.95, 6.27, 36.22], [-2.02, 10.0, 36.22], [4.78, 5.62, 34.53], [2.95, 6.27, 33.15], [-2.06, 10.0, 33.16], [2.2, 4.39, 31.95], [5.05, 6.47, 30.82], [-2.03, 3.78, 53.83], [-0.16, 3.17, 52.44], [-2.02, 3.79, 51.02], [-0.78, 1.3, 51.22], [3.57, 8.14, 49.82], [-2.02, 3.79, 48.13], [-0.78, 1.3, 48.13], [-0.16, 3.17, 46.45], [-2.02, 3.79, 45.15], [-0.78, 1.3, 45.15], [3.57, 8.14, 43.85], [-2.02, 3.79, 42.18], [-0.78, 1.3, 42.18], [-0.16, 3.17, 40.5], [-2.02, 3.79, 39.2], [-0.78, 1.3, 39.2], [3.57, 8.14, 37.9], [-2.02, 3.79, 36.22], [-0.78, 1.3, 36.22], [-0.16, 3.17, 34.56], [-2.02, 3.8, 33.2], [-0.8, 1.3, 33.36], [3.69, 8.14, 31.93], [-0.04, 3.06, 31.18], [1.7, 2.53, 53.83], [-2.64, 8.14, 52.44], [1.71, 2.55, 51.02], [-3.26, 6.27, 51.22], [-5.13, 6.89, 49.82], [1.71, 2.55, 48.13], [-3.26, 6.27, 48.13], [-2.64, 8.14, 46.45], [1.71, 2.54, 45.15], [-3.26, 6.27, 45.15], [-5.13, 6.89, 43.85], [1.71, 2.55, 42.18], [-3.26, 6.27, 42.18], [-2.64, 8.14, 40.5], [1.71, 2.54, 39.2], [-3.26, 6.27, 39.2], [-5.13, 6.89, 37.9], [1.71, 2.55, 36.22], [-3.26, 6.27, 36.22], [-2.66, 8.13, 34.51], [1.71, 2.54, 33.27], [-3.27, 6.27, 33.17], [-5.22, 6.88, 31.94], [-1.88, 7.87, 30.87], [0.46, 11.23, 53.83], [-3.89, 4.41, 52.44], [0.47, 11.24, 51.02], [1.71, 8.76, 51.22], [-0.16, 9.38, 49.82], [0.46, 11.24, 48.13], [1.71, 8.76, 48.13], [-3.89, 4.41, 46.45], [0.46, 11.24, 45.15], [1.71, 8.76, 45.15], [-0.16, 9.38, 43.85], [0.46, 11.24, 42.18], [1.71, 8.76, 42.18], [-3.89, 4.41, 40.5], [0.46, 11.24, 39.2], [1.71, 8.76, 39.2], [-0.16, 9.38, 37.9], [0.46, 11.24, 36.22], [1.71, 8.76, 36.22], [-3.89, 4.41, 34.47], [0.42, 11.24, 33.28], [1.72, 8.77, 33.11], [-0.2, 9.36, 31.91], [1.29, 10.94, 30.6]], "relaxed_positions_A": [[-3.1, 6.24, 6.65], [-1.33, 7.89, 6.65], [1.37, 4.56, 6.65], [-3.11, 9.31, 8.35], [-0.0, 12.42, 8.43], [-4.66, 7.75, 10.16], [4.66, 4.67, 10.16], [0.0, 3.11, 11.49], [-3.11, 6.21, 11.49], [1.57, 4.65, 12.82], [-1.57, 7.78, 12.82], [0.0, 0.0, 14.58], [3.11, 3.11, 14.58], [4.65, 4.65, 16.33], [1.57, 1.57, 16.33], [-3.11, 6.21, 17.66], [0.0, 3.11, 17.66], [-1.54, 7.75, 19.0], [1.54, 4.67, 19.0], [3.11, 3.11, 20.75], [0.0, 0.0, 20.75], [1.54, 1.54, 22.51], [4.67, 4.67, 22.51], [0.0, 3.11, 23.84], [-3.11, 6.21, 23.84], [1.57, 4.63, 25.18], [-1.51, 7.74, 25.16], [6.12, 6.21, 26.98], [-3.06, 9.28, 26.88], [4.35, 4.76, 28.71], [-4.46, 7.58, 28.59], [0.01, 3.02, 29.08], [3.11, 6.24, 6.65], [-1.33, 1.68, 6.65], [1.37, 10.78, 6.65], [3.1, 9.31, 8.35], [-0.0, 6.21, 8.43], [1.55, 7.75, 10.16], [-1.56, 4.67, 10.16], [0.0, 9.32, 11.49], [3.11, 6.21, 11.49], [-4.65, 4.65, 12.82], [-1.57, 1.57, 12.82], [0.0, 6.21, 14.58], [-3.11, 3.11, 14.58], [-1.57, 4.65, 16.33], [1.57, 7.78, 16.33], [3.11, 6.21, 17.66], [0.0, 9.32, 17.66], [4.67, 7.75, 19.0], [1.54, 10.89, 19.0], [-3.11, 3.11, 20.75], [0.0, 6.21, 20.75], [1.54, 7.75, 22.51], [-1.54, 4.67, 22.51], [0.0, 9.32, 23.84], [3.11, 6.21, 23.84], [1.51, 10.91, 25.16], [-1.56, 1.57, 25.15], [0.13, 6.28, 26.97], [-3.1, 3.17, 26.85], [-1.63, 4.78, 28.59], [1.71, 7.89, 28.71], [0.38, 9.99, 28.93], [-0.8, 7.47, 53.9], [1.07, 6.86, 52.51], [-0.79, 7.48, 51.08], [0.45, 4.99, 51.29], [-1.42, 5.61, 49.89], [-0.79, 7.48, 48.2], [0.45, 4.99, 48.2], [1.07, 6.86, 46.52], [-0.79, 7.48, 45.22], [0.45, 4.99, 45.22], [-1.41, 5.61, 43.92], [-0.79, 7.48, 42.24], [0.45, 4.99, 42.24], [1.07, 6.86, 40.57], [-0.79, 7.48, 39.27], [0.45, 4.99, 39.26], [-1.41, 5.61, 37.97], [-0.79, 7.48, 36.29], [0.45, 4.99, 36.29], [1.11, 6.88, 34.62], [-0.75, 7.48, 33.42], [0.47, 5.0, 33.43], [-1.32, 5.69, 32.03], [0.84, 6.1, 30.91], [2.93, 6.22, 53.9], [4.8, 5.61, 52.51], [2.94, 6.24, 51.08], [-2.03, 9.97, 51.29], [2.31, 4.37, 49.89], [2.94, 6.24, 48.2], [-2.03, 9.96, 48.2], [4.8, 5.61, 46.52], [2.94, 6.24, 45.22], [-2.03, 9.96, 45.22], [2.32, 4.37, 43.92], [2.94, 6.24, 42.24], [-2.03, 9.96, 42.24], [4.8, 5.61, 40.57], [2.94, 6.24, 39.27], [-2.03, 9.96, 39.26], [2.32, 4.37, 37.97], [2.94, 6.24, 36.29], [-2.03, 9.96, 36.29], [4.78, 5.59, 34.61], [2.94, 6.24, 33.23], [-2.07, 9.96, 33.24], [2.19, 4.36, 32.03], [5.08, 6.52, 30.82], [-2.04, 3.74, 53.9], [-0.17, 3.13, 52.51], [-2.03, 3.75, 51.08], [-0.79, 1.27, 51.29], [3.56, 8.1, 49.89], [-2.03, 3.75, 48.2], [-0.79, 1.26, 48.2], [-0.17, 3.13, 46.52], [-2.03, 3.75, 45.22], [-0.79, 1.27, 45.22], [3.56, 8.1, 43.92], [-2.03, 3.75, 42.24], [-0.79, 1.26, 42.24], [-0.17, 3.13, 40.57], [-2.03, 3.75, 39.27], [-0.79, 1.27, 39.26], [3.56, 8.1, 37.97], [-2.03, 3.75, 36.29], [-0.79, 1.26, 36.29], [-0.18, 3.13, 34.65], [-2.03, 3.76, 33.27], [-0.81, 1.26, 33.42], [3.67, 8.09, 32.02], [-0.07, 3.09, 31.21], [1.69, 2.5, 53.9], [-2.66, 8.1, 52.51], [1.7, 2.51, 51.08], [-3.27, 6.24, 51.29], [-5.14, 6.86, 49.89], [1.69, 2.51, 48.2], [-3.28, 6.24, 48.2], [-2.66, 8.1, 46.52], [1.69, 2.51, 45.22], [-3.28, 6.24, 45.22], [-5.14, 6.86, 43.92], [1.69, 2.51, 42.24], [-3.28, 6.24, 42.24], [-2.66, 8.1, 40.57], [1.69, 2.51, 39.27], [-3.28, 6.24, 39.26], [-5.14, 6.86, 37.97], [1.69, 2.51, 36.29], [-3.28, 6.24, 36.29], [-2.67, 8.09, 34.59], [1.69, 2.5, 33.32], [-3.28, 6.23, 33.25], [-5.23, 6.84, 32.02], [-1.89, 7.85, 30.94], [0.45, 11.19, 53.9], [-3.9, 4.37, 52.51], [0.45, 11.21, 51.08], [1.7, 8.72, 51.29], [-0.17, 9.34, 49.89], [0.45, 11.21, 48.2], [1.69, 8.72, 48.2], [-3.9, 4.37, 46.52], [0.45, 11.21, 45.22], [1.69, 8.72, 45.22], [-0.17, 9.34, 43.92], [0.45, 11.21, 42.24], [1.69, 8.72, 42.24], [-3.9, 4.37, 40.57], [0.45, 11.21, 39.27], [1.69, 8.72, 39.26], [-0.17, 9.34, 37.97], [0.45, 11.21, 36.29], [1.69, 8.72, 36.29], [-3.9, 4.38, 34.56], [0.41, 11.2, 33.34], [1.71, 8.72, 33.21], [-0.21, 9.31, 32.01], [1.28, 10.88, 30.65]], "largest_force_eV_per_A": 0.077}, "notes_on_the_results": {"known_limit": "Our DFT code often warns that a k-mesh, which is shifted off Γ, lacks the crystal's symmetry. For 107 bulk crystals with that warning, the HSE06 gaps were within 0.1 eV of VASP's. Its effect on the slabs is untested. ", "warnings": ["Cu₂CdSnTe₄'s bare levels, and so the dipole, are those of its partly filled plane, and may be far from a real surface's. So may the line-up, where the crystals hardly bond.", "In the slab of LaOF, the elements' potentials have shifted from the bulk's by amounts that differ by 0.37 eV, and their mean places its edges.", "LaOF's bare levels, and so the dipole, are those of its partly filled plane, and may be far from a real surface's. So may the line-up, where the crystals hardly bond.", "The joined cell has rearranged, moving an atom of Cu in Cu₂CdSnTe₄ by 1.3 Å and an atom of F in LaOF by 3.0 Å, and another search could end elsewhere.", "Alone, the slab of Cu₂CdSnTe₄ has rearranged, moving an atom of Cu by 1.3 Å, much as in the joined cell. Its bare levels are that slab's, and the work is measured against it.", "Alone, the slab of LaOF has rearranged, moving an atom of F by 2.3 Å, much as in the joined cell. Its bare levels are that slab's, and the work is measured against it."]}, "run_times": ["structure search with the learned potential PET-MAD and D3 (184 atoms): 612 s on 16 vCPUs (AMD EPYC).", "r²SCAN+rVV10 potentials and edges of a bulk crystal in our DFT code, 2 runs (6 to 8 atoms): 4 to 8 s each on 16 vCPUs (AMD EPYC).", "HSE06 band edges of a bulk crystal in our DFT code, 2 runs (6 to 8 atoms): 8 to 22 s each on 16 vCPUs (AMD EPYC, Intel Xeon).", "r²SCAN+rVV10 relaxation of a slab in our DFT code, 3 runs (64 to 184 atoms): 59 to 1,381 s each on 16 vCPUs (AMD EPYC, Intel Xeon).", "r²SCAN+rVV10 single point of a slab in our DFT code (184 atoms): 556 s on 60 vCPUs (Intel Xeon).", "r²SCAN+rVV10 single point of a slab in our DFT code, 2 runs (64 to 120 atoms): 107 to 184 s each on 16 vCPUs (AMD EPYC, Intel Xeon)."]}